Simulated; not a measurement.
{"formula": "La3Sn4Bi", "space_group": "I4/mcm", "property": "orbital make-up of the electronic states", "method": {"name": "r²SCAN, with Löwdin's projections of the states", "program": "our DFT code", "known_error": "In our tests on 61 crystals, our DFT code and VASP agreed within 0.05 eV on a centre and 1 point on a share nine times in ten, but another choice of orbitals often changes a share by 10 to 60% of itself, and typically moves a centre by 0.1 eV, or by 0.3 for an early metal's d and 0.7 for a metal's p."}, "notes": ["Our DFT code projects the states on free atoms' orbitals, made orthogonal by Löwdin's method, and our own script averages over energy, so counts and shares are approximate.", "A shell's centre is the mean energy of the middle 80% of its filled states, over all its element's atoms, and its marks are the means around their 10% and 90% points. Its count includes its share of the bonds, so a formally empty shell has one too.", "Energies are from the Fermi level, and states are counted down to −12 eV, or −17 for La 5d, Sn 5s, Sn 5p, Bi 6s and Bi 6p. A shell may have gaps between its marks, so its centre is a mean and needn't be a level. Weight in a distant band can pull a mark far out, and the centre too.", "Densities of states are of both spins, and are converged to about 5%, except beside narrow peaks and in dips. Those at the Fermi level are averaged over about 0.1 eV, so beside a steep edge they take in its tail.", "The rest of the states lies in shells that aren't named, such as most elements' outer s, or in no orbital, as between the atoms. Most metals' empty p shells aren't projected on, so their neighbours' counts and shares take in part of that weight.", "The d shell of La is wide enough to take in part of the neighbours' states, so its weight in the filled states and at the Fermi level can be too high.", "The f shell of La is empty in the free atom, so its count is mixed in from other states, and its weight in the filled states and at the Fermi level depends much on the projection.", "These states are calculated without spin–orbit coupling, which would split Bi 6p and Sn 5p."], "values": {"filled_shells": {"La 5d": {"electrons_per_atom": 2.1, "centre_eV": null, "lower_mark_eV": null, "upper_mark_eV": -0.5}, "La 4f": {"electrons_per_atom": 0.2, "centre_eV": -1.37, "lower_mark_eV": -4.0, "upper_mark_eV": -0.1}, "Sn 5s": {"electrons_per_atom": 1.4, "centre_eV": -7.48, "lower_mark_eV": -9.9, "upper_mark_eV": -4.1}, "Sn 5p": {"electrons_per_atom": 2.6, "centre_eV": -2.75, "lower_mark_eV": null, "upper_mark_eV": -1.0}, "Bi 6s": {"electrons_per_atom": 1.5, "centre_eV": -10.89, "lower_mark_eV": -11.2, "upper_mark_eV": -10.1}, "Bi 6p": {"electrons_per_atom": 3.5, "centre_eV": -2.35, "lower_mark_eV": -3.6, "upper_mark_eV": -1.1}}, "states_at_the_fermi_level_per_eV_per_atom": 0.62, "mean_states_per_eV_per_atom_in_ranges_from_the_fermi_level": {"−1.5 to 0 eV": 0.42, "−0.3 to 0 eV": 0.54, "0 to 0.3 eV": 0.53, "0 to 1.5 eV": 0.96}, "shares_at_the_fermi_level_percent": {"La 5d": 47, "Sn 5p": 29, "La 4f": 9, "Bi 6p": 6, "Sn 5s": 4, "the rest": 5}, "states_at_the_fermi_level_per_eV_per_atom_of_its_element": {"La 5d": 0.77, "La 4f": 0.15, "Sn 5s": 0.052, "Sn 5p": 0.35, "Bi 6s": 0.016, "Bi 6p": 0.3}}, "structure": {"cell": {"a": 8.779, "c": 12.663}, "sites": [["La", "4a", 0, 0, 0.25], ["La", "8h", 0.1614, 0.6614, 0], ["Sn", "16l", 0.1381, 0.6381, 0.3191], ["Bi", "4c", 0, 0, 0]], "relaxed_in": "r²SCAN", "starting_structure": "a guess, made by putting other elements into another crystal's structure, and relaxing or resizing it with learned potentials"}, "ground_state": {"method": "r²SCAN", "program": "our DFT code", "energy_above_hull_meV_per_atom": 27, "magnetic_order": "none"}, "notes_on_the_results": {"notes": ["Part of La 5d lies far down, among the s bands, which pull its lower mark down to −7.3 eV, and can pull its centre too, which comes out at −2.54 eV, so neither is given as a value.", "Part of Sn 5p lies far down, among the s bands, which pull its lower mark down to −6.5 eV, so that isn't given as a value.", "Within 1.5 eV of the Fermi level the density of states, per eV and atom and averaged over about 0.1 eV, is highest (2.40) at the upper end of that range. Within 1.5 eV of the Fermi level it is lowest (0.093) at −0.65 eV."]}, "run_times": {"this_property": ["Our DFT code, r²SCAN single point with density of states (16 atoms, 6×6×6 k-mesh, 11×11×11 k-mesh for the density of states): 73 s on 16 vCPUs (AMD EPYC)."]}}